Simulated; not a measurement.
{"material": "Fm-3m SnF₃(110) on Fd-3m C(110)", "family": "junctions of semiconductors and insulators", "design": {"substrate": "C", "film": "SnF3", "fit": 1}, "method": "One abrupt interface between two stoichiometric slabs in vacuum, at 0 K, with the film strained to the substrate. Indices are on the axes of each space group's standard setting. Each crystal was relaxed beforehand in r²SCAN+rVV10 in VASP. The learned potential PET-MAD ranked its faces and endings, and with D3 chose the arrangement, and but for magnetic metals and some other magnets set the film's thinning and inner displacements and each slab's far face, which DFT holds as they are. r²SCAN+rVV10 in our DFT code (PAW, 480 eV, dipole correction) relaxed up to 6 Å on each side of the interface, and the same atoms of each slab alone, for up to three pairs of endings. The values are those of the pair with the highest work of separation less the cost of its two cuts, which is the potential's less what the bare slabs gain in DFT. A bare slab of diamond, Si, Ge or SiC is then run again, as a single point, from alternating spins on its atoms that lack a fourth neighbour. If that lowers it by over 0.02 J/m², the joined cell is run from the same start. A cell that spin lowers by over 0.005 J/m², and leaves with a force of over 0.3 eV/Å, is relaxed again with it, and each cell's lowest state counts. That is done for the first pair of endings, and for any other that trails it by less than the first's bare slabs gain plus 0.15 J/m², and their ranking then counts each joined cell's gain too. Band edges are those of the unstrained bulk crystals in HSE06, plus any spin–orbit shift, lined up by the atoms' potentials in each slab's middle, and followed to the interface along any field there. The spin–orbit shifts of SnF₃ are from r²SCAN in VASP.", "check_against_measurements": {"summary": "The valence offsets were compared with published measurements on 103 pairs, whatever face was measured, and the conduction offsets on 40, many of them derived from measured gaps. They were 0.91 and 0.93 eV off (root mean square). Half of the valence offsets were within 0.38 eV, but 19 missed by over 1 eV, and the worst by 3.9 eV. Sorted afterwards, those with a face that is said to be made neutral by a partly filled plane, or with a warning of a field, did no better than predicting no change, and those with a gap of over 6 eV were about 1.2 eV off. The work and the dipole are unchecked. About a fifth of the library was added after this comparison: most of its magnets, ordered alloys and semimetals, every crystal of over 24 atoms, and those with Pr, Nd or a noble gas.", "properties": {"valence offset": {"bar": "missed, with a mean error in a change of 0.92 eV, against a bar of 0.35 and 1.76 for predicting no change", "least_change_taken_as_resolved": "0.95 eV"}, "conduction offset": {"bar": "missed, with a mean error in a change of 0.70 eV, against a bar of 0.35 and 1.42 for predicting no change", "least_change_taken_as_resolved": "0.95 eV"}}}, "known_limit": "Our DFT code often warns that a k-mesh, which is shifted off Γ, lacks the crystal's symmetry. For 107 bulk crystals with that warning, the HSE06 gaps were within 0.1 eV of VASP's. Its effect on the slabs is untested.", "warnings": ["Nothing tests how far the two crystals would react in time, or whether this interface could be grown. Other faces, endings or oxygen contents can give very different values."], "caution": "Some of these results are doubtful; see the notes after them.", "substrate": {"formula": "C", "space_group": "Fd-3m", "lattice_lengths_A": [3.559, 3.559, 3.559], "face": "(110)", "cells_in_the_ending": 1, "outer_planes_before_relaxing": "C₂, C₂ at 1.3 Å, C₂ at 2.5 Å", "hse06_gap_eV": 5.3, "r2scan_rvv10_gap_without_spin_orbit_coupling_eV": 4.34, "spin_orbit_coupling_included": false, "bare_ionisation_energy_eV": 6.66, "bare_electron_affinity_eV": 1.35}, "film": {"formula": "SnF3", "space_group": "Fm-3m", "lattice_lengths_A": [8.683, 8.683, 8.683], "face": "(110)", "cells_in_the_ending": 1, "outer_planes_before_relaxing": "F₂, Sn₂F₂ at 1.7 Å (the cut goes through a plane of F₄, and leaves it partly filled, with F₂)", "on_the_relaxed_bare_face": "each element's outermost atom lies at a depth of 0.0 Å for F and 0.8 Å for Sn", "note": "The lattice lengths are the unstrained crystal's, and the bare levels the strained film's.", "hse06_gap_eV": 3.97, "r2scan_rvv10_gap_without_spin_orbit_coupling_eV": 3.2, "spin_orbit_coupling_included": true, "bare_ionisation_energy_eV": 8.03, "bare_electron_affinity_eV": 4.07}, "fit": "1 cell of SnF₃(110) on 6 of C(110), with [1-10] along [1-1-1], in 53.7 Å² and 192 atoms; the film is strained by +0.4% and +0.4% in the plane and −0.4% along its normal", "values": {"valence_offset_eV": -0.32, "conduction_offset_eV": -1.66, "work_of_separation_J_per_m2": 0.64, "shortest_distance_across_A": 1.4, "interface_dipole_eV": 1.06, "alignment": "staggered (type II), with the lower conduction edge in SnF₃ and the higher valence edge in C"}, "standard_errors": {}, "definitions": {"valence_offset_eV": "The film's valence edge less the substrate's.", "conduction_offset_eV": "The film's conduction edge less the substrate's.", "work_of_separation_J_per_m2": "The energy to part the interface into two relaxed slabs, with the film still strained.", "shortest_distance_across_A": "The shortest distance between an atom of the substrate and one of the film.", "interface_dipole_eV": "How far joining raises the film's levels against the substrate's, from where a common vacuum level puts them."}, "search": ["the learned potential PET-MAD, with D3's dispersion, relaxed 32 placings, and has a work of separation of 0.96 J/m² for this one", "C ends, before relaxing and in one cell of its face, in C₂, C₂ at 1.3 Å, C₂ at 2.5 Å", "SnF₃ ends, before relaxing and in one cell of its face, in F₂, Sn₂F₂ at 1.7 Å (the cut goes through a plane of F₄, and leaves it partly filled, with F₂)", "the far face of C, away from the interface, is capped with hydrogen, which the count of atoms includes"], "other_endings": [], "bonding": "shortest distance across 1.40 Å (F–C, the film's atom first); contacts within 1.17 times their covalent radii and 0.7 Å of both atoms' shortest: F–C 3.7 per nm² at 1.40–1.41 Å, Sn–C 3.7 per nm² at 2.30–2.39 Å", "structure": {"cell_A": [[5.033, 3.559, 0.0], [-5.033, 7.118, 0.0], [0.0, 0.0, 44.8]], "symbols": "C C C C C C C C C C C C C C C C C C C C C C H H C C C C C C C C C C C C C C C C C C C C C C H H C C C C C C C C C C C C C C C C C C C C C C H H C C C C C C C C C C C C C C C C C C C C C C H H C C C C C C C C C C C C C C C C C C C C C C H H C C C C C C C C C C C C C C C C C C C C C C H H F F Sn Sn F F F F F F Sn Sn F F F F F F Sn Sn F F F F F F Sn Sn F F F F F F Sn Sn F F F F F F Sn Sn F F F F", "substrate_atoms": 144, "positions_from_the_learned_potential_A": [[-1.26, 6.21, 7.64], [-2.52, 5.36, 7.64], [-2.52, 4.44, 8.87], [-1.26, 3.56, 8.87], [-1.26, 6.23, 10.12], [-2.52, 5.34, 10.12], [-2.52, 4.45, 11.38], [-1.26, 3.56, 11.38], [-1.26, 6.23, 12.64], [-2.52, 5.34, 12.64], [-2.52, 4.45, 13.9], [-1.26, 3.56, 13.9], [-1.26, 6.23, 15.15], [-2.52, 5.34, 15.15], [-2.52, 4.45, 16.41], [-1.26, 3.56, 16.41], [-1.25, 6.23, 17.66], [-2.51, 5.34, 17.66], [-2.52, 4.43, 18.94], [-1.25, 3.6, 18.96], [-1.28, 6.15, 20.1], [-2.5, 5.47, 20.0], [-1.26, 6.81, 6.73], [-2.52, 4.76, 6.73], [-1.26, 9.77, 7.64], [2.52, 1.8, 7.64], [-2.52, 8.0, 8.87], [-1.26, 7.12, 8.87], [-1.26, 9.79, 10.12], [-2.52, 8.9, 10.12], [-2.52, 8.01, 11.38], [-1.26, 7.12, 11.38], [3.77, 2.67, 12.64], [-2.52, 8.9, 12.64], [-2.52, 8.01, 13.9], [-1.26, 7.12, 13.9], [3.77, 2.67, 15.15], [-2.52, 8.9, 15.15], [-2.52, 8.01, 16.41], [-1.26, 7.12, 16.41], [-1.26, 9.78, 17.67], [-2.52, 8.9, 17.67], [-2.52, 7.99, 18.93], [-1.25, 7.14, 18.95], [-1.26, 9.65, 20.08], [2.5, 1.79, 20.18], [3.77, 3.25, 6.73], [-2.52, 8.31, 6.73], [1.26, 2.65, 7.64], [-0.0, 1.8, 7.64], [-0.0, 0.89, 8.87], [-3.78, 7.12, 8.87], [1.26, 2.67, 10.12], [0.0, 1.78, 10.12], [0.0, 0.89, 11.38], [-3.77, 7.12, 11.38], [1.26, 2.67, 12.64], [0.0, 1.78, 12.64], [-0.0, 0.89, 13.9], [-3.77, 7.12, 13.9], [1.26, 2.67, 15.15], [0.0, 1.78, 15.15], [0.0, 0.89, 16.41], [-3.77, 7.12, 16.41], [1.26, 2.66, 17.66], [-0.0, 1.78, 17.67], [-0.0, 0.85, 18.95], [-3.77, 7.13, 18.93], [1.25, 2.53, 19.98], [0.02, 1.86, 20.07], [1.26, 3.25, 6.73], [-0.0, 1.2, 6.73], [1.26, 6.21, 7.64], [-0.0, 5.36, 7.64], [-0.0, 4.44, 8.87], [1.26, 3.56, 8.87], [1.26, 6.23, 10.12], [0.0, 5.34, 10.12], [0.0, 4.45, 11.38], [1.26, 3.56, 11.38], [1.26, 6.23, 12.64], [0.0, 5.34, 12.64], [0.0, 4.45, 13.9], [1.26, 3.56, 13.9], [1.26, 6.23, 15.15], [0.0, 5.34, 15.15], [0.0, 4.45, 16.41], [1.26, 3.56, 16.41], [1.26, 6.23, 17.67], [0.0, 5.34, 17.66], [0.01, 4.45, 18.93], [1.27, 3.59, 18.95], [1.29, 6.21, 20.14], [0.0, 5.39, 20.13], [1.26, 6.81, 6.73], [-0.0, 4.76, 6.73], [-3.77, 6.21, 7.64], [-0.0, 8.91, 7.64], [-0.0, 8.0, 8.87], [1.26, 7.12, 8.87], [-3.78, 6.23, 10.12], [0.0, 8.9, 10.12], [0.0, 8.01, 11.38], [1.26, 7.12, 11.38], [-3.77, 6.23, 12.64], [0.0, 8.9, 12.64], [-0.0, 8.01, 13.9], [1.26, 7.12, 13.9], [-3.77, 6.23, 15.15], [0.0, 8.9, 15.15], [0.0, 8.01, 16.41], [1.26, 7.12, 16.41], [-3.78, 6.22, 17.66], [-0.0, 8.9, 17.67], [0.01, 7.99, 18.96], [1.26, 7.13, 18.93], [-3.77, 6.21, 20.17], [-0.02, 9.02, 20.06], [-3.78, 6.81, 6.73], [-0.0, 8.31, 6.73], [-1.26, 2.65, 7.64], [2.52, 5.36, 7.64], [2.52, 4.44, 8.87], [3.77, 3.56, 8.87], [-1.26, 2.67, 10.12], [2.52, 5.34, 10.12], [2.52, 4.45, 11.38], [3.77, 3.56, 11.38], [-1.26, 2.67, 12.64], [2.52, 5.34, 12.64], [2.52, 4.45, 13.9], [3.77, 3.56, 13.9], [-1.26, 2.67, 15.15], [2.52, 5.34, 15.15], [2.52, 4.45, 16.41], [3.77, 3.56, 16.41], [-1.25, 2.67, 17.67], [2.52, 5.34, 17.67], [2.52, 4.43, 18.96], [3.76, 3.57, 18.97], [-1.26, 2.55, 20.05], [2.55, 5.43, 20.08], [-1.26, 3.25, 6.73], [2.52, 4.76, 6.73], [-2.78, 8.65, 38.04], [4.61, 3.27, 38.07], [1.03, 5.85, 37.26], [-1.38, 9.24, 36.88], [2.67, 3.51, 35.94], [-0.21, 7.62, 37.34], [2.14, 6.89, 35.89], [-0.25, 5.2, 35.79], [0.28, 9.54, 35.56], [-2.14, 7.81, 35.53], [-3.68, 7.19, 34.33], [-1.23, 3.72, 34.36], [-2.55, 5.61, 33.99], [0.3, 1.58, 34.92], [-2.74, 8.29, 32.96], [0.01, 10.21, 32.97], [0.02, 4.86, 32.71], [2.29, 6.51, 32.72], [1.15, 5.69, 31.31], [-1.36, 9.25, 31.31], [2.27, 4.07, 31.3], [0.05, 7.32, 31.31], [2.29, 6.51, 29.91], [0.01, 4.87, 29.91], [0.02, 10.2, 29.65], [-2.74, 8.29, 29.66], [-3.88, 7.47, 28.25], [-1.36, 3.91, 28.25], [-2.76, 5.85, 28.24], [0.05, 1.98, 28.25], [-2.74, 8.29, 26.85], [0.01, 10.21, 26.85], [0.02, 4.86, 26.6], [2.29, 6.51, 26.6], [0.94, 5.98, 25.28], [-1.2, 9.4, 24.89], [2.26, 4.71, 24.61], [-0.29, 7.49, 25.72], [1.6, 7.34, 24.02], [-0.35, 5.2, 23.99], [-4.65, 6.67, 23.3], [-1.72, 7.93, 23.22], [-3.28, 7.5, 21.98], [-1.53, 3.69, 22.86], [-2.42, 5.55, 22.53], [1.03, 2.03, 22.77], [0.09, 4.62, 21.32], [1.27, 6.98, 21.31]], "relaxed_positions_A": [[-1.26, 6.21, 7.64], [-2.52, 5.36, 7.64], [-2.52, 4.44, 8.87], [-1.26, 3.56, 8.87], [-1.26, 6.23, 10.12], [-2.52, 5.34, 10.12], [-2.52, 4.45, 11.38], [-1.26, 3.56, 11.38], [-1.26, 6.23, 12.64], [-2.52, 5.34, 12.64], [-2.52, 4.45, 13.9], [-1.26, 3.56, 13.9], [-1.26, 6.23, 15.15], [-2.52, 5.34, 15.15], [-2.52, 4.45, 16.41], [-1.26, 3.56, 16.41], [-1.26, 6.23, 17.66], [-2.52, 5.34, 17.66], [-2.52, 4.44, 18.94], [-1.26, 3.6, 18.96], [-1.27, 6.16, 20.08], [-2.51, 5.44, 20.06], [-1.26, 6.81, 6.73], [-2.52, 4.76, 6.73], [-1.26, 9.77, 7.64], [2.52, 1.8, 7.64], [-2.52, 8.0, 8.87], [-1.26, 7.12, 8.87], [-1.26, 9.79, 10.12], [-2.52, 8.9, 10.12], [-2.52, 8.01, 11.38], [-1.26, 7.12, 11.38], [3.77, 2.67, 12.64], [-2.52, 8.9, 12.64], [-2.52, 8.01, 13.9], [-1.26, 7.12, 13.9], [3.77, 2.67, 15.15], [-2.52, 8.9, 15.15], [-2.52, 8.01, 16.41], [-1.26, 7.12, 16.41], [-1.26, 9.78, 17.67], [-2.52, 8.89, 17.68], [-2.52, 7.99, 18.94], [-1.26, 7.14, 18.94], [-1.27, 9.67, 20.12], [2.48, 1.77, 20.21], [3.77, 3.25, 6.73], [-2.52, 8.31, 6.73], [1.26, 2.65, 7.64], [-0.0, 1.8, 7.64], [-0.0, 0.89, 8.87], [-3.78, 7.12, 8.87], [1.26, 2.67, 10.12], [0.0, 1.78, 10.12], [0.0, 0.89, 11.38], [-3.77, 7.12, 11.38], [1.26, 2.67, 12.64], [0.0, 1.78, 12.64], [0.0, 0.89, 13.9], [-3.77, 7.12, 13.9], [1.26, 2.67, 15.15], [0.0, 1.78, 15.15], [0.0, 0.89, 16.41], [-3.77, 7.12, 16.41], [1.25, 2.66, 17.67], [-0.01, 1.77, 17.67], [-0.01, 0.83, 18.95], [-3.77, 7.11, 18.94], [1.24, 2.56, 20.04], [-0.01, 1.87, 20.05], [1.26, 3.25, 6.73], [-0.0, 1.2, 6.73], [1.26, 6.21, 7.64], [-0.0, 5.36, 7.64], [-0.0, 4.44, 8.87], [1.26, 3.56, 8.87], [1.26, 6.23, 10.12], [0.0, 5.34, 10.12], [0.0, 4.45, 11.38], [1.26, 3.56, 11.38], [1.26, 6.23, 12.64], [0.0, 5.34, 12.64], [0.0, 4.45, 13.9], [1.26, 3.56, 13.9], [1.26, 6.23, 15.15], [0.0, 5.34, 15.15], [0.0, 4.45, 16.41], [1.26, 3.56, 16.41], [1.26, 6.23, 17.67], [0.0, 5.35, 17.67], [0.01, 4.45, 18.93], [1.26, 3.57, 18.95], [1.29, 6.21, 20.15], [0.0, 5.39, 20.14], [1.26, 6.81, 6.73], [-0.0, 4.76, 6.73], [-3.77, 6.21, 7.64], [-0.0, 8.91, 7.64], [-0.0, 8.0, 8.87], [1.26, 7.12, 8.87], [-3.78, 6.23, 10.12], [0.0, 8.9, 10.12], [0.0, 8.01, 11.38], [1.26, 7.12, 11.38], [-3.77, 6.23, 12.64], [0.0, 8.9, 12.64], [0.0, 8.01, 13.9], [1.26, 7.12, 13.9], [-3.77, 6.23, 15.15], [0.0, 8.9, 15.15], [0.0, 8.01, 16.41], [1.26, 7.12, 16.41], [-3.78, 6.23, 17.67], [-0.0, 8.9, 17.67], [-0.0, 8.0, 18.95], [1.26, 7.13, 18.93], [-3.78, 6.21, 20.19], [-0.01, 8.98, 20.11], [-3.78, 6.81, 6.73], [-0.0, 8.31, 6.73], [-1.26, 2.65, 7.64], [2.52, 5.36, 7.64], [2.52, 4.44, 8.87], [3.77, 3.56, 8.87], [-1.26, 2.67, 10.12], [2.52, 5.34, 10.12], [2.52, 4.45, 11.38], [3.77, 3.56, 11.38], [-1.26, 2.67, 12.64], [2.52, 5.34, 12.64], [2.52, 4.45, 13.9], [3.77, 3.56, 13.9], [-1.26, 2.67, 15.15], [2.52, 5.34, 15.15], [2.52, 4.45, 16.41], [3.77, 3.56, 16.41], [-1.26, 2.67, 17.67], [2.52, 5.34, 17.67], [2.51, 4.42, 18.95], [3.76, 3.55, 18.96], [-1.25, 2.57, 20.06], [2.55, 5.41, 20.06], [-1.26, 3.25, 6.73], [2.52, 4.76, 6.73], [-2.66, 8.68, 38.02], [4.73, 3.3, 38.05], [1.15, 5.88, 37.24], [-1.26, 9.27, 36.86], [2.79, 3.54, 35.92], [-0.09, 7.65, 37.32], [2.26, 6.92, 35.87], [-0.13, 5.23, 35.77], [0.4, 9.56, 35.55], [-2.02, 7.84, 35.51], [-3.56, 7.22, 34.31], [-1.11, 3.75, 34.34], [-2.43, 5.64, 33.97], [0.42, 1.61, 34.9], [-2.62, 8.32, 32.94], [0.14, 10.24, 32.95], [0.15, 4.89, 32.69], [2.41, 6.54, 32.7], [1.28, 5.72, 31.29], [-1.24, 9.28, 31.29], [2.4, 4.1, 31.28], [0.17, 7.35, 31.29], [2.41, 6.54, 29.89], [0.14, 4.9, 29.89], [0.15, 10.23, 29.63], [-2.62, 8.32, 29.64], [-3.76, 7.5, 28.23], [-1.24, 3.94, 28.23], [-2.64, 5.88, 28.22], [0.17, 2.01, 28.23], [-2.62, 8.32, 26.83], [0.14, 10.24, 26.83], [0.15, 4.89, 26.58], [2.41, 6.54, 26.58], [1.01, 6.06, 25.29], [-1.14, 9.43, 24.94], [2.3, 4.85, 24.48], [-0.22, 7.55, 25.76], [1.64, 7.5, 24.08], [-0.32, 5.34, 24.01], [-4.61, 6.59, 23.36], [-1.76, 7.99, 23.32], [-3.28, 7.51, 22.02], [-1.47, 3.77, 23.0], [-2.3, 5.64, 22.55], [0.9, 1.99, 22.82], [0.08, 4.63, 21.32], [1.29, 6.95, 21.33]], "largest_force_eV_per_A": 0.195}, "spins_of_the_dangling_bonds": ["from a start with alternating spins, and in our DFT code's spheres, the 12 atoms with dangling bonds on C's joining face keep 0.26 µB, of both signs, when it's bare, and 0.01 to 0.28 µB, of both signs, in the joined cell", "spin on the dangling bonds of its joining face lowers C's bare slab by 0.32 J/m², once it's relaxed again", "starting the dangling bonds with spin lowers the joined cell by 0.18 J/m², once it's relaxed again"], "notes_on_the_results": {"warnings": ["Alone, the slab of C has states deep in its gap, as a face that isn't fully reconstructed does. Its bare levels, the dipole and the work may therefore be far from a real surface's, and so may the line-up where the crystals hardly bond.", "SnF₃'s bare levels, and so the dipole, are those of its partly filled plane, and may be far from a real surface's. So may the line-up, where the crystals hardly bond.", "The joined cell has rearranged, moving an atom of F in SnF₃ by 1.5 Å, and another search could end elsewhere.", "Alone, the slab of SnF₃ has rearranged, moving an atom of F by 1.8 Å. Its bare levels are that slab's, and the work is measured against it.", "In the joined cell, through much of the slab of SnF₃, some distances between neighbours have changed by about 0.7 Å beyond any strain, so it may no longer have the structure that is named.", "The dangling bonds' spins were started only in the collinear ways that the method names, on structures that were found without them. r²SCAN often favours magnetism too much, and the real face may have none."]}, "run_times": ["structure search with the learned potential PET-MAD and D3 (192 atoms): 518 s on 16 vCPUs (Intel Xeon).", "r²SCAN+rVV10 potentials and edges of a bulk crystal in our DFT code, 2 runs (2 to 8 atoms): 5 to 7 s each on 16 vCPUs (AMD EPYC).", "HSE06 band edges of a bulk crystal in our DFT code, 2 runs (2 to 8 atoms): 4 to 7 s each on 16 vCPUs (AMD EPYC).", "r²SCAN+rVV10 relaxation of a slab in our DFT code, 3 runs (48 to 192 atoms): 105 to 972 s each on 16 vCPUs (Intel Xeon).", "r²SCAN+rVV10 single point of a slab in our DFT code, 3 runs (48 to 192 atoms): 49 to 167 s each on 16 vCPUs (Intel Xeon).", "r²SCAN+rVV10 single point of a slab, from further starts of its spins, in our DFT code, 4 runs (144 to 192 atoms): 84 to 701 s each on 16 vCPUs (AMD EPYC, Intel Xeon).", "r²SCAN+rVV10 relaxation of a slab, from further starts of its spins, in our DFT code, 3 runs (144 to 192 atoms): 225 to 1,665 s each on 16 vCPUs (AMD EPYC, Intel Xeon).", "HSE06 band edges of C, at listed points and over the zone, in our DFT code (2 atoms): 6 s on 16 vCPUs (AMD EPYC).", "HSE06 band edges of SnF₃, at listed points and over the zone, in our DFT code (8 atoms): 15 s on 16 vCPUs (AMD EPYC)."]}